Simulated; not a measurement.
{"subject": "Segregation of Pt to the Σ17 (530)[001] symmetric tilt boundary of Mo (bcc)", "series": ["Guests at the Σ17 (530)[001] symmetric tilt boundary of Mo (bcc), in which the guest changes", "Pt at the grain boundaries of Mo (bcc), in which the boundary changes", "Pt at the Σ17 (530)[001] symmetric tilt boundary of bcc metals, in which the host changes"], "method": "Plane-wave PAW r²SCAN, at a cutoff of 570 eV, with no spin–orbit coupling, zero-point energy or entropy. The periodic cell has 144 sites and one guest for every 0.87 nm² of the boundary, 9.5 Å from its images. Its size is fixed, and its second boundary, whose atoms are held, is 13.2 Å away. The learned potential PET-MAD proposed forms at the boundary from 22 starts. r²SCAN relaxed 6 of those forms, mostly the likeliest to be lowest. The perfect crystal, in a cell of 128 sites, was searched likewise. The starts had the guest both on sites and in holes, and an atom that it replaces goes to the perfect crystal. A guest beside a vacancy wasn't tried, and a large one may lie lower there. Relaxations ran to 0.015 eV/Å, looser than the program's default, on 4 k-points with a Gaussian smearing of 0.25 eV. Each energy is a single point on 25 k-points, at a smearing of 0.15 eV, with a search for lower electronic states, extrapolated to no smearing. In those the program solves a few k-points and interpolates to the rest, which isn't its default, and the search's trials take a coarser mesh. The other cells' meshes are about as dense. The other methods are such single points on r²SCAN's lowest structures, scaled to their own volume of Mo: PBEsol (330 eV, lengths × 0.9932) and RPBE (330 eV, lengths × 1.008). Neighbours are an element's atoms up to 1.25 times as far as its nearest. A segregation energy is a form's energy less that of the guest's lowest form in the perfect crystal, so a negative one means that the boundary binds it. Whether the guest would dissolve or precipitate isn't tested.", "known_errors": "In our tests on 14 cases in metals, twice the area moved the lowest segregation energy by 0.04 eV on average (6% of the mean size, and at most 0.20 eV), and the change in the work of separation by 0.05 eV on average (5% of the mean size, and at most 0.39 eV). Harder searches on other potentials found a form over 0.05 eV lower, in the bulk or at the boundary, in none of 40 random cases, and on the faces in 1 of 40.", "lab_check": "This sort missed its lab check, of segregation energies in metals. Differences between guests' enthalpies in one metal were off by 0.43 eV, or 139% of their measured size. The median of three of our higher-energy boundaries stood for a polycrystal. Ours is the lowest site's energy at 0 K, while a measurement is made hot, and averages over many sites.", "clean_boundary": {"method": "r²SCAN", "crystal": "bcc", "sigma": 17, "disorientation_deg": 28.07, "energy_J_m2": 2.053, "excess_volume_A": 0.22, "work_of_separation_J_m2": 4.55, "roomiest_hole_radius_A": 2.0, "roomiest_hole_radius_in_the_bulk_A": 1.76, "repeat_in_coincidence_cells": 1, "found_by": "A search of 2,924 trials on interatomic potentials, ranked by the learned PET-MAD, varied the grains' slide, the boundary's number of atoms and its repeat, at the crystal's composition. r²SCAN relaxed the lowest candidates, and this is the lowest of those that ended soundly, or the simplest that ties with it."}, "in_the_perfect_crystal": [{"form": "in place of Mo", "r²SCAN": {"site_without_the_guest": {"neighbours": "14 Mo at a mean 2.91 Å", "Voronoi_volume_A3": 15.6}, "guest_to_neighbours_A": {"Mo": [2.78, 2.78, 2.78, 2.78, 2.78, 2.78, 2.78, 2.79, 3.1, 3.1, 3.1, 3.1, 3.1, 3.1]}, "guest_Voronoi_volume_A3": 16.1, "largest_move_of_the_host_A": 0.06, "guest_Bader_charge_e": -1.36}}], "at_the_boundary": [{"form": "in place of Mo, 0.5 Å from the plane", "such_places_per_nm2": 6.91, "r²SCAN": {"site_without_the_guest": {"neighbours": "8 Mo at a mean 2.73 Å", "Voronoi_volume_A3": 15.9}, "guest_to_neighbours_A": {"Mo": [2.54, 2.54, 2.72, 2.72, 2.84, 2.86, 2.95, 2.97, 3.03, 3.05, 3.05]}, "guest_Voronoi_volume_A3": 16.4, "largest_move_of_the_host_A": 0.33, "guest_Bader_charge_e": -1.4, "segregation_energy_eV": -1.39}}, {"form": "in place of Mo, 1.6 Å from the plane (the tightest site)", "such_places_per_nm2": 6.91, "r²SCAN": {"site_without_the_guest": {"neighbours": "8 Mo at a mean 2.71 Å", "Voronoi_volume_A3": 15.4}, "guest_off_that_site_A": 0.4, "guest_to_neighbours_A": {"Mo": [2.54, 2.55, 2.72, 2.72, 2.85, 2.86, 2.89, 2.9, 2.94, 3.15, 3.16]}, "guest_Voronoi_volume_A3": 16.4, "largest_move_of_the_host_A": 0.7, "guest_Bader_charge_e": -1.39, "segregation_energy_eV": -0.95}}, {"form": "in place of Mo, 1.9 Å from the plane", "such_places_per_nm2": 6.91, "r²SCAN": {"site_without_the_guest": {"neighbours": "14 Mo at a mean 2.96 Å", "Voronoi_volume_A3": 16.7}, "guest_to_neighbours_A": {"Mo": [2.71, 2.72, 2.8, 2.8, 2.81, 2.9, 2.92, 2.96, 3.07, 3.08, 3.15, 3.22, 3.34, 3.37]}, "guest_Voronoi_volume_A3": 17.3, "largest_move_of_the_host_A": 0.25, "guest_Bader_charge_e": -1.25, "segregation_energy_eV": -0.93}}, {"form": "in place of Mo, 0.7 Å from the plane (the roomiest site)", "such_places_per_nm2": 6.91, "r²SCAN": {"site_without_the_guest": {"neighbours": "13 Mo at a mean 2.99 Å", "Voronoi_volume_A3": 17.6}, "guest_to_neighbours_A": {"Mo": [2.71, 2.74, 2.77, 2.81, 2.83, 2.84, 2.86, 2.93, 2.98, 3.22, 3.27, 3.33, 3.34]}, "guest_Voronoi_volume_A3": 17.5, "largest_move_of_the_host_A": 0.2, "guest_Bader_charge_e": -1.24, "segregation_energy_eV": -0.87}}, {"form": "in place of Mo, 3.0 Å from the plane", "such_places_per_nm2": 6.91, "r²SCAN": {"site_without_the_guest": {"neighbours": "14 Mo at a mean 2.93 Å", "Voronoi_volume_A3": 16.2}, "guest_to_neighbours_A": {"Mo": [2.73, 2.76, 2.82, 2.83, 2.86, 2.89, 2.9, 2.91, 2.93, 3.09, 3.13, 3.13, 3.3, 3.31]}, "guest_Voronoi_volume_A3": 17.1, "largest_move_of_the_host_A": 0.43, "guest_Bader_charge_e": -1.28, "segregation_energy_eV": -0.78}}, {"form": "in place of Mo, 2.6 Å from the plane", "such_places_per_nm2": 6.91, "r²SCAN": {"site_without_the_guest": {"neighbours": "12 Mo at a mean 2.85 Å", "Voronoi_volume_A3": 15.5}, "guest_to_neighbours_A": {"Mo": [2.55, 2.6, 2.62, 2.69, 2.76, 2.8, 2.89, 2.92, 3.01, 3.05, 3.05]}, "guest_Voronoi_volume_A3": 15.7, "largest_move_of_the_host_A": 0.45, "guest_Bader_charge_e": -1.41, "segregation_energy_eV": -0.48}}], "lowest_form": {"segregation_energy_eV": {"r²SCAN": -1.39, "PBEsol": -1.28, "RPBE": -1.27}, "agreement": "The methods agree on the sign. In r²SCAN, PBEsol and RPBE the boundary binds the guest. They span 0.12 eV, or 9% of the largest."}, "cohesion": {"method": "The cell is parted at the weakest cut that was found for the clean boundary (others may be as weak) by 13 Å of vacuum, with a dipole correction, and relaxed. The change in the work of separation is the guest's energy on the faces less that in its lowest form at the boundary (Rice and Wang's measure), so a positive one strengthens it and a negative one embrittles it. This is ideal brittle parting, with no plasticity, and it matters only as far as the guest gathers there. r²SCAN relaxed 3 of the potential's forms on the faces.", "lab_check": "This sort passed its lab check, of the sign of a guest's effect on cohesion in metals. Most of those measurements are loose, and the size of the change is unchecked.", "with_the_guest_in_its_lowest_form_on_or_just_under_either_face": {"form": "in place of Mo, in the outermost plane of a face", "r²SCAN": {"site_without_the_guest": {"neighbours": "7 Mo at a mean 2.79 Å"}, "guest_to_neighbours_A": {"Mo": [2.65, 2.65, 2.71, 2.71, 2.9, 3.09, 3.09, 3.12]}, "largest_move_of_the_host_A": 0.1, "guest_Bader_charge_e": -1.11, "change_in_work_function_eV": 0.09, "segregation_energy_eV": -1.77}, "change_in_work_of_separation_eV_per_guest": {"r²SCAN": -0.38, "PBEsol": -0.41, "RPBE": -0.49}, "at_this_coverage": {"r²SCAN": {"J_m2": -0.07, "percent_of_the_clean_work": -1.5}}, "agreement": "The methods agree on the sign. In r²SCAN, PBEsol and RPBE it lowers the work of separation of the boundary. They span 0.11 eV, or 22% of the largest."}, "with_the_guest_left_where_that_cut_finds_it": "the same form"}, "structure": {"about": "The lowest form at the boundary, relaxed in r²SCAN, in Å, from the guest outwards. The boundary is normal to z.", "cell": [[9.452, 0.0, 0.0], [4.726, 9.186, 0.0], [0.0, 0.0, 26.369]], "atoms": "Pt 0.00 0.00 0.00; Mo -1.36 0.42 2.10; Mo 1.30 0.58 -2.10; Mo 1.61 -2.18 0.14; Mo -1.70 -2.12 -0.16; Mo 1.84 0.41 2.13; Mo -1.88 0.55 -2.08; Mo 0.56 2.59 1.30; Mo -0.32 -1.61 -2.48; Mo -0.53 2.67 -1.33; Mo 0.28 -1.75 2.48; Mo 3.05 0.09 0.00; Mo -3.20 0.13 0.01; Mo -2.60 2.61 1.33; Mo 2.63 2.71 -1.39; Mo 2.82 -1.61 -2.51; Mo -2.86 -1.75 2.48; Mo 0.33 0.95 4.16; Mo -0.37 1.12 -4.15; Mo -0.59 -4.32 -1.07; Mo 0.59 -4.42 1.07; Mo -3.49 -1.62 -2.50; Mo 3.44 -1.76 2.50; Mo 3.72 2.59 1.28; Mo -1.16 3.10 3.61; Mo 4.43 0.56 -2.05; Mo 1.19 -1.05 -4.71; Mo -4.49 0.39 2.10; Mo 1.14 -3.73 -3.10; Mo -1.23 -1.23 4.70; Mo 1.15 3.26 -3.63; Mo -2.81 0.96 4.17; Mo -1.15 -3.90 3.12; Mo 1.98 3.08 3.60; Mo 2.78 1.12 -4.18; Mo -1.96 -1.05 -4.70; Mo -4.77 -2.08 -0.05; Mo -2.57 -4.42 1.08; Mo 1.92 -1.23 4.71; Mo -1.99 3.24 -3.62; Mo -2.01 -3.73 -3.11; Mo 2.00 -3.89 3.12; Mo 3.50 0.95 4.18; Mo -3.54 1.12 -4.16; Mo -3.73 -4.34 -1.07; Mo -0.40 -3.20 -5.24; Mo 0.37 -3.38 5.23; Mo 4.31 3.25 -3.63; Mo 5.78 2.71 -1.37; Mo -4.37 -1.24 4.71; Mo -4.31 -3.90 3.11; Mo -1.21 1.47 6.33; Mo 1.19 1.67 -6.33; Mo 2.75 -3.20 -5.25; Mo 1.94 1.47 6.33; Mo -2.78 -3.39 5.24; Mo 0.38 3.63 5.77; Mo -1.97 1.67 -6.33; Mo -0.39 -0.49 -6.85; Mo 0.37 -0.69 6.85; Mo -0.40 3.83 -5.77; Mo 5.13 3.08 3.60; Mo -5.11 -1.05 -4.70; Mo -5.16 -3.74 -3.10; Mo -3.55 -3.20 -5.25; Mo -5.72 -4.42 1.07; Mo -2.77 3.63 5.78; Mo 2.76 -0.50 -6.86; Mo -2.78 -0.69 6.85; Mo 2.75 3.83 -5.78; Mo 3.53 3.63 5.78; Mo -3.54 -0.49 -6.86; Mo 3.52 -0.69 6.86; Mo 4.33 1.67 -6.33; Mo 1.17 -2.64 -7.41; Mo -1.20 -2.85 7.41; Mo -1.98 -2.64 -7.41; Mo 1.95 -2.85 7.41; Mo -6.86 -4.35 -1.09; Mo 5.09 1.47 6.33; Mo -5.93 -3.38 5.25; Mo 0.37 2.00 8.49; Mo -0.38 2.24 -8.47; Mo -1.20 4.16 7.93; Mo -4.35 -2.86 7.41; Mo 1.20 0.04 -9.00; Mo 5.90 3.83 -5.77; Mo -1.20 -0.16 9.02; Mo 1.17 4.38 -7.95; Mo -2.78 2.00 8.49; Mo 1.95 4.16 7.93; Mo 2.77 2.24 -8.47; Mo -1.95 0.04 -9.00; Mo 1.95 -0.16 9.02; Mo -1.98 4.38 -7.94; Mo -5.13 -2.64 -7.41; Mo 3.52 2.00 8.49; Mo -3.53 2.24 -8.47; Mo 0.40 -2.31 9.55; Mo -0.46 -2.07 -9.61; Mo 4.35 0.04 -9.01; Mo -4.36 -0.16 9.02; Mo 4.32 4.38 -7.94; Mo 2.69 -2.07 -9.61; Mo -2.75 -2.31 9.55; Mo 5.10 4.16 7.93; Mo -3.61 -2.07 -9.61; Mo 1.10 -4.27 -10.07; Mo -1.26 2.54 10.68; Mo -0.26 0.64 -11.04; Mo -1.17 -4.52 10.07; Mo -2.05 -4.27 -10.06; Mo 1.27 2.78 -10.70; Mo 1.89 2.55 10.68; Mo 0.31 0.35 11.14; Mo -1.88 2.78 -10.70; Mo 1.98 -4.52 10.07; Mo 2.89 0.64 -11.04; Mo -5.90 -2.31 9.55; Mo -2.84 0.35 11.14; Mo -3.41 0.64 -11.04; Mo 3.46 0.35 11.14; Mo -4.32 -4.52 10.07; Mo 4.43 2.78 -10.70; Mo -1.09 -1.82 11.77; Mo 5.04 2.55 10.68; Mo 2.06 -1.82 11.77; Mo -5.20 -4.27 -10.06; Mo 0.86 -1.60 -12.00; Mo -2.29 -1.60 -12.00; Mo -4.24 -1.82 11.77; Mo -0.67 -3.80 -12.12; Mo 0.53 -3.95 12.12; Mo 2.49 -3.80 -12.12; Mo -2.62 -3.95 12.12; Mo -3.82 -3.80 -12.12; Mo -5.44 -1.60 -12.00; Mo -1.45 0.79 -13.17; Mo 1.70 0.79 -13.17; Mo 0.07 3.00 13.07; Mo -3.08 3.00 13.07; Mo 3.22 3.00 13.07; Mo -5.77 -3.95 12.12; Mo 4.85 0.79 -13.17"}, "run_times": ["relaxations with the learned potential PET-MAD, which propose the guest's sites, 3 runs (128 to 144 atoms): 104 to 168 s each on 16 vCPUs (AMD EPYC, Intel Xeon).", "r²SCAN relaxation, 4 runs (128 to 129 atoms): 215 to 1,170 s each on 8 vCPUs (AMD EPYC, Intel Xeon).", "r²SCAN single point, with a search for lower electronic states, in the DFT code, 9 runs (128 to 144 atoms): 343 to 2,411 s each on 16 vCPUs (AMD EPYC, Intel Xeon, Intel Xeon 6975P-C).", "PBEsol stresses of the perfect crystal, for its lattice, in the DFT code (1 atoms): 5 s on 16 vCPUs (AMD EPYC).", "PBEsol single point, with a search for lower electronic states, in the DFT code, 6 runs (128 to 144 atoms): 22 to 33 s each on one H100.", "RPBE stresses of the perfect crystal, for its lattice, in the DFT code (1 atoms): 4 s on 16 vCPUs (AMD EPYC).", "RPBE single point, with a search for lower electronic states, in the DFT code, 6 runs (128 to 144 atoms): 15 to 36 s each on one H100.", "r²SCAN relaxation, 11 runs (144 atoms): 283 to 1,222 s each on 16 vCPUs (AMD EPYC, Intel Xeon, Intel Xeon 6975P-C).", "r²SCAN relaxation, 3 runs (144 to 145 atoms): 19 to 22 s each on one H100.", "r²SCAN single point, with a search for lower electronic states, in the DFT code, in which at least one calculation stopped for want of memory, 3 runs: 109 to 222 s each on 16 vCPUs (AMD EPYC, Intel Xeon).", "r²SCAN single point, with a search for lower electronic states, in the DFT code, 2 runs (144 to 145 atoms): 116 to 121 s each on one H100.", "r²SCAN single point, with a search for lower electronic states, in the DFT code (144 atoms): 1,232 s on 32 vCPUs (AMD EPYC)."]}